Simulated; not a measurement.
{"formula": "Rb2ZnSiTe4", "space_group": "I-42m", "property": "band gap", "method": {"name": "HSE06, without phonons or spin–orbit coupling, but for the values that name the coupling", "program": "dft", "known_error": "In our tests on 150 semiconductors to which it gave 1 to 4 eV, HSE06 missed the measured gap by 0.3 eV on average, and was up to about 1 eV too narrow in ionic ones."}, "notes": ["HSE06's band edges were sought on its k-mesh, at points where the ground state's bands lie at or near their edges, and where its own levels pointed to a narrower gap. So a place that symmetry doesn't fix is usually taken from those bands, and is only rough.", "The change that spin–orbit coupling makes to the gap is from HSE06 made self-consistent with it.", "In our tests on 16 gaps under 4 eV, HSE06 with the coupling was 0.2 eV narrower than measured on average, and it can be 1 eV narrower in an ionic crystal.", "Coordinates of k are in the reciprocal axes of the conventional cell."], "values": {"band_gap_eV": 1.77, "gap_type": "indirect", "valence_top_at": "near k = (0.11, 0.11, 0)", "conduction_bottom_at": "zone-boundary point k = (1, 0, 0)", "least_direct_gap_eV": 2.01, "least_direct_gap_at": "zone-boundary point k = (1, 0, 0)", "band_gap_with_spin_orbit_eV": 1.5, "least_direct_gap_with_spin_orbit_eV": 1.98}, "structure": {"cell": {"a": 8.723, "c": 6.962}, "sites": [["Rb", "4c", 0, 0.5, 0], ["Zn", "2a", 0, 0, 0], ["Si", "2b", 0, 0, 0.5], ["Te", "8i", 0.1582, 0.1582, 0.266]], "relaxed_in": "r²SCAN+rVV10", "starting_structure": "a guess, made by putting other elements into a structure that a learned potential had relaxed, and scaling its cell"}, "ground_state": {"method": "r²SCAN+rVV10", "program": "dft", "energy_above_hull_meV_per_atom": 0, "band_gap_eV": 1.33, "band_gap_with_spin_orbit_eV": 1.09, "magnetic_order": "none"}, "run_times": {"this_property": ["HSE06 single point with band energies, 2 runs (8 atoms): 18 s (3×3×3 k-mesh, bands at 2 k-points) and 25 s (4×4×4 k-mesh, bands at 1 k-point) on 16 vCPUs (Intel Xeon).", "HSE06+SOC single point with band energies (8 atoms, 3×3×3 k-mesh, bands at 2 k-points): 88 s on 16 vCPUs (Intel Xeon).", "Together these used 35 vCPU-minutes."]}}